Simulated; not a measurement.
{"formula": "GdSbAt6", "space_group": "C2", "property": "Bader charges", "method": {"name": "r²SCAN+rVV10, with Bader's analysis of the density", "program": "our DFT code", "known_error": "In our tests on over 100 crystals, our DFT code's and VASP's mean charges of an element differed by 0.01 e in the median, and by about 0.3 e at most, in perchlorates, where our DFT code's match a calculation with all the electrons."}, "notes": ["A Bader charge is not an oxidation state: in a salt it's usually smaller, and in an alloy it also counts how the atoms share the space.", "Our own script averages the atoms' charges, and gives any maximum of the density on a bond between two like atoms of a non-metal or metalloid to those atoms.", "The values leave out spin–orbit coupling.", "The remaining notes are on the crystal's structure and ground state.", "Nearly all the compounds of At from which the hull is built are copies of like elements' compounds, so a missing competing phase is likelier than usual.", "Spin–orbit coupling, left out unless a result names it, is strong in At. In our r²SCAN tests it raised four astatides' formation energies by 0.2 eV per At atom, lowered KAtF₄'s by as much, and narrowed the astatides' gaps by up to 0.9 eV.", "The gap in r²SCAN+rVV10 is typically 20 to 30% too narrow, by our tests.", "With spin–orbit coupling a gap in r²SCAN+rVV10 is usually too narrow, so it needn't be nearer the real one than the gap without.", "r²SCAN+rVV10 can choose the wrong magnetic order, or give one to a crystal that really has none."], "caution": "The crystal's structure or ground state is in some doubt; see the notes after the results.", "values": {"mean_charges_e": {"Gd": 1.78, "Sb": 0.83, "At": -0.43}, "mean_basin_volumes_Å3": {"Gd": 19.1, "Sb": 24.9, "At": 52.7}}, "structure": {"cell": {"a": 7.66, "b": 13.257, "c": 7.553, "beta": 109.57}, "sites": [["Gd", "2a", 0, 0, 0], ["Sb", "2a", 0, 0.666, 0], ["At", "4c", 0.2482, 0.8325, 0.26], ["At", "4c", 0.2469, 0.6667, 0.7454], ["At", "4c", 0.2507, 0.0014, 0.7442]], "relaxed_in": "r²SCAN+rVV10", "starting_structure": "a guess, made by putting other elements into another crystal's structure, with its cell estimated from like compounds, by learned potentials and a fit to DFT's volumes"}, "ground_state": {"method": "r²SCAN+rVV10", "program": "our DFT code", "energy_above_hull_meV_per_atom": 7, "magnetic_order": "ferromagnetic", "kind_of_order_is_decided_in_this_method": false}, "notes_on_the_results": {"notes": ["The remaining notes are on the crystal's structure and ground state.", "The magnetic order is undecided, since the lowest states are too close to rank with confidence. The spins lie 7.6 Å or more apart and hardly couple, so they would be paramagnetic at all but the lowest temperatures."]}, "run_times": {"this_property": ["Our DFT code, r²SCAN+rVV10 single point with Bader charges (8 atoms, 150 k-points, spin-polarised): 1.8 min on 16 vCPUs (Intel Xeon)."]}}